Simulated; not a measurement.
{"property": "how strain changes a point defect's energies", "host": "bixbyite Y2O3", "formula": "Y2O3", "defect": "Ca on a site of Y paired with N on a site of O", "symbol": "Ca_Y–N_O", "method": "Plane-wave PAW DFT, in a supercell of 160 sites with one k-point away from Γ, Gaussian smearing of 0.01 eV and no symmetry, at 0 K and without vibrations, dispersion or spin–orbit coupling. Each charge starts from its own lowest site, structure and spin, which a search of many sites, rebonded shapes and random moves had found in r²SCAN and HSE06, without strain and with an older build. HSE06 relaxed the atoms to 0.005 eV/Å without strain, and to 0.01 at each strain of the series. DD-r²SCAN and r²SCAN each moved the atoms again, without strain. Each method has its own lattice and elastic constants, and its cutoff's middle is 510 eV in HSE06, 570 eV in DD-r²SCAN and 570 eV in r²SCAN. DD-r²SCAN is a dielectric-dependent global hybrid on r²SCAN, whose 26.7% of exact exchange is the inverse of r²SCAN's optical permittivity. Each relaxed cell was searched for lower electronic states, with an open shell's net spin held. A strained one starts from the unstrained structure and magnetic order, so another form may come lower under strain. Dipoles come from the stress less the perfect supercell's, averaged over the defect's own symmetry. Charged formation energies have Kumagai and Oba's correction, with r²SCAN's static permittivity and its slope in the strain. Their dipoles take the band edge's own slope, in place of the program's estimated offset.", "known_error": "Against measurements, and as a share of their mean size, HSE06 missed the volumes of 12 dopants in Si, Ge, GaAs and diamond by 20% on average, the pressure shifts of 16 levels in Si, Ge, GaAs and InP by 19%, and the traceless dipoles of 6 defects in Si and diamond by 26%, with every clear sign right. Most of those levels' shifts are largely the band's own. No other host was checked, and so no oxide or nitride.", "definitions": "Strain and stress are positive in tension. The conventional cell's a lies along x and its b in the plane of x and y, and tensors are listed as xx, yy, zz, yz, xz and xy. The elastic dipole is minus the formation energy's slope in the strain, with the atoms' chemical potentials fixed. The relaxation volume is that energy's slope in the pressure, where 1 Å³ is 6.24 meV/GPa. It's the crystal's change of volume at a fixed number of sites. An atom's listed neighbours are only its nearest, and may leave out bonds that are over about a tenth longer. A charged defect's values depend on where its electrons go, and have the Fermi level tied to the valence band's top unless they name the conduction band. Where a strain splits either edge, dipoles and slopes take its mean, while the series takes the highest valence state and the lowest conduction one. Under biaxial strain the crystal is a film on the named plane with a free face, and under uniaxial stress a bar along the named direction with free sides, both by linear elasticity. Slopes are for the printed orientation under each equivalent plane or direction. The series takes at each sign the one that lowers the energy most, as if the defect could turn. Each charge is oriented and turned by itself, so the difference of two charges' printed slopes needn't be a level's. The values hold only for the printed form and its copies under the host's symmetry. Any form on an unlike site or along an unlike bond wasn't strained, though it can lie close in energy and have slopes of the other sign.", "notes": ["By the search it can also take the charge -2, +3 and +5, at which it wasn't strained.", "All the methods share a supercell and k-point that needn't have the host's symmetry. Where an unpaired electron has nearly equal orbitals to choose from, that can pick one or turn the dipole."], "host_crystal": {"space_group": "Ia-3", "a_b_c_Å": {"HSE06": [10.587, 10.587, 10.587], "DD-r²SCAN": [10.566, 10.566, 10.566], "r²SCAN": [10.609, 10.609, 10.609]}, "volume_per_atom_Å3": {"HSE06": 14.83, "DD-r²SCAN": 14.75, "r²SCAN": 14.93}, "bulk_modulus_GPa": {"HSE06": 149, "DD-r²SCAN": 156, "r²SCAN": 149}, "elastic_constants_in_HSE06_GPa": {"C11": 226, "C12": 110, "C44": 76}, "band_gap_eV": {"HSE06": 5.69, "DD-r²SCAN": 6.87, "r²SCAN": 4.67}, "gap_under_pressure_meV_per_GPa": {"HSE06": 28.9, "DD-r²SCAN": 29.2, "r²SCAN": 27.2}, "dipole_to_add_per_unit_charge_for_the_conduction_band_in_HSE06_eV": [4.3, 4.3, 4.3, 0.0, 0.0, 0.0]}, "states": [{"charge": 2, "net_spin_μB": 2, "structure_in_HSE06": {"point_group_within_0.04_Å": "1", "in_words": "One Ca has 5 O at 2.22 to 2.39 Å and 1 N at 2.45 Å, and lies 0.39 Å from a site of Y, which in the perfect crystal has 6 neighbours at a mean 2.28 Å. One N lies between the sites, with 1 O at 1.25 Å and 1 Ca at 2.45 Å. A site of O, which in the perfect crystal has 4 neighbours at a mean 2.28 Å, is empty, with 3 Y at 2.47 to 2.49 Å and 1 Ca at 2.55 Å from its middle. The host's other largest moves are O by 0.88 Å. The largest moments, in μB, are 1.15 on N and 0.56 on O.", "nearest_atoms_Å": ["N 0.92 0.13 -0.12", "Ca -1.47 0.52 -0.47", "O 0.81 1.05 -0.95", "O -2.31 1.85 -2.03", "O -2.30 -0.81 1.10", "O -1.96 2.21 0.95", "O -1.96 -1.17 -1.88", "Y 2.05 -2.25 -0.53", "Y 2.06 0.26 2.32", "Y -0.83 -2.23 1.93"]}, "Bader_charges_and_volumes_in_HSE06": "Ca +1.54 e and 11.7 Å³; N -0.16 e and 14.5 Å³; the perfect host's O -1.49 e and 16.2 Å³; the perfect host's Y +2.23 e and 12.8 Å³", "elastic_dipole_eV": {"HSE06": [12.0, 6.8, 6.3, 3.1, 0.1, -0.1], "DD-r²SCAN": [11.8, 6.6, 6.1, 3.2, 0.0, 0.0], "r²SCAN": [11.3, 6.2, 5.8, 3.1, 0.0, 0.0]}, "relaxation_volume_Å3": {"HSE06": 9.0, "DD-r²SCAN": 8.4, "r²SCAN": 8.4}, "relaxation_volume_with_the_Fermi_level_at_the_conduction_band_Å3": {"HSE06": 18.3, "DD-r²SCAN": 17.7, "r²SCAN": 17.1}, "slopes_of_the_formation_energy": {"meV_per_%_of_biaxial_strain": {"(0 0 1)": {"HSE06": -126, "DD-r²SCAN": -123, "r²SCAN": -118}, "(0 1 0)": {"HSE06": -117, "DD-r²SCAN": -113, "r²SCAN": -108}, "(1 0 0)": {"HSE06": -14, "DD-r²SCAN": -9, "r²SCAN": -6}}, "meV_per_%_of_strain_under_uniaxial_stress": {"[1 1 0]": {"HSE06": -50, "DD-r²SCAN": -50, "r²SCAN": -48}, "[1 -1 0]": {"HSE06": -52, "DD-r²SCAN": -50, "r²SCAN": -47}, "[1 0 -1]": {"HSE06": -46, "DD-r²SCAN": -45, "r²SCAN": -43}, "[1 0 1]": {"HSE06": -48, "DD-r²SCAN": -46, "r²SCAN": -44}, "[0 1 -1]": {"HSE06": 31, "DD-r²SCAN": 34, "r²SCAN": 35}, "[0 1 1]": {"HSE06": -42, "DD-r²SCAN": -41, "r²SCAN": -40}}}}, {"charge": 1, "net_spin_μB": 1, "structure_in_HSE06": {"point_group_within_0.04_Å": "1", "in_words": "One Ca has 5 O at 2.27 to 2.33 Å and 1 N at 2.36 Å, and lies 0.26 Å from a site of Y, which in the perfect crystal has 6 neighbours at a mean 2.28 Å. One N lies between the sites, with 1 O at 1.38 Å, 1 Ca at 2.36 Å and 1 Y at 2.45 Å. A site of O, which in the perfect crystal has 4 neighbours at a mean 2.28 Å, is empty, with 3 Y at 2.37 to 2.46 Å and 1 Ca at 2.44 Å from its middle. The host's other largest moves are O by 0.83 Å. The largest moments, in μB, are 0.62 on N and 0.22 on O.", "nearest_atoms_Å": ["N 0.89 0.05 -0.14", "Ca -1.39 0.57 -0.43", "O 0.79 1.08 -1.04", "O -2.38 -0.77 1.10", "O -2.37 1.87 -2.02", "O -2.04 2.25 0.97", "O -2.02 -1.14 -1.88", "Y 1.95 0.27 2.23", "Y 1.96 -2.12 -0.55", "Y -0.88 -2.17 1.90"]}, "Bader_charges_and_volumes_in_HSE06": "Ca +1.54 e and 11.7 Å³; N -0.67 e and 15.7 Å³", "elastic_dipole_eV": {"HSE06": [9.7, 1.1, 1.6, 3.5, -0.7, -1.1], "DD-r²SCAN": [9.6, 0.6, 1.3, 3.7, -0.8, -1.0], "r²SCAN": [9.2, 0.7, 1.3, 3.6, -0.8, -0.9]}, "relaxation_volume_Å3": {"HSE06": 4.5, "DD-r²SCAN": 3.9, "r²SCAN": 4.0}, "relaxation_volume_with_the_Fermi_level_at_the_conduction_band_Å3": {"HSE06": 9.1, "DD-r²SCAN": 8.6, "r²SCAN": 8.4}, "slopes_of_the_formation_energy": {"meV_per_%_of_biaxial_strain": {"(0 0 1)": {"HSE06": -92, "DD-r²SCAN": -89, "r²SCAN": -86}, "(0 1 0)": {"HSE06": -103, "DD-r²SCAN": -103, "r²SCAN": -98}, "(1 0 0)": {"HSE06": 68, "DD-r²SCAN": 76, "r²SCAN": 72}}, "meV_per_%_of_strain_under_uniaxial_stress": {"[1 1 0]": {"HSE06": -24, "DD-r²SCAN": -24, "r²SCAN": -23}, "[1 -1 0], [1 0 -1]": {"HSE06": -50, "DD-r²SCAN": -50, "r²SCAN": -48}, "[1 0 1]": {"HSE06": -33, "DD-r²SCAN": -32, "r²SCAN": -29}, "[0 1 -1]": {"HSE06": 69, "DD-r²SCAN": 75, "r²SCAN": 72}, "[0 1 1]": {"HSE06": -15, "DD-r²SCAN": -14, "r²SCAN": -15}}}}, {"charge": -1, "net_spin_μB": 1, "structure_in_HSE06": {"point_group_within_0.04_Å": "1", "in_words": "One Ca has 5 O at 2.28 to 2.41 Å and 1 N at 2.51 Å, and lies on a site of Y, which in the perfect crystal has 6 neighbours at a mean 2.28 Å. One N has 3 Y at 2.27 to 2.33 Å and 1 Ca at 2.51 Å, and lies 0.17 Å from a site of O, which in the perfect crystal has 4 neighbours at a mean 2.28 Å. The largest moments, in μB, are 0.76 on N.", "nearest_atoms_Å": ["N -0.68 0.67 -0.82", "Ca 0.68 -0.67 0.81", "Y -1.67 -1.08 -1.85", "O 2.30 -1.86 1.89", "Y 1.04 2.02 -1.51", "O 2.29 0.56 -0.28", "Y -1.63 2.01 0.84", "O -0.22 1.01 2.23", "O -0.23 -2.33 -0.62", "O -0.65 -1.97 2.35"]}, "Bader_charges_and_volumes_in_HSE06": "Ca +1.58 e and 12.1 Å³; N -1.42 e and 18.9 Å³", "elastic_dipole_eV": {"HSE06": [5.7, 6.9, 5.6, 1.1, -0.1, 1.3], "DD-r²SCAN": [5.9, 7.0, 5.6, 1.3, -0.1, 1.4], "r²SCAN": [5.3, 6.4, 5.1, 1.2, -0.1, 1.3]}, "relaxation_volume_Å3": {"HSE06": 6.5, "DD-r²SCAN": 6.3, "r²SCAN": 6.0}, "relaxation_volume_with_the_Fermi_level_at_the_conduction_band_Å3": {"HSE06": 1.9, "DD-r²SCAN": 1.7, "r²SCAN": 1.7}, "slopes_of_the_formation_energy": {"meV_per_%_of_biaxial_strain": {"(0 0 1)": {"HSE06": -72, "DD-r²SCAN": -73, "r²SCAN": -66}, "(0 1 0)": {"HSE06": -46, "DD-r²SCAN": -45, "r²SCAN": -40}, "(1 0 0)": {"HSE06": -69, "DD-r²SCAN": -68, "r²SCAN": -63}}, "meV_per_%_of_strain_under_uniaxial_stress": {"[1 1 0]": {"HSE06": -44, "DD-r²SCAN": -46, "r²SCAN": -42}, "[1 -1 0], [0 1 -1]": {"HSE06": -14, "DD-r²SCAN": -12, "r²SCAN": -11}, "[1 0 -1]": {"HSE06": -19, "DD-r²SCAN": -19, "r²SCAN": -17}, "[1 0 1]": {"HSE06": -17, "DD-r²SCAN": -17, "r²SCAN": -14}, "[0 1 1]": {"HSE06": -41, "DD-r²SCAN": -43, "r²SCAN": -39}}}}], "levels": [{"transition": "(+2/+1)", "above_the_valence_band_eV": {"HSE06": 2.05, "DD-r²SCAN": 2.74, "r²SCAN": 1.28}, "growth_of_its_distance_from_the_valence_band_meV_per_GPa": {"HSE06": -28, "DD-r²SCAN": -27, "r²SCAN": -27}, "growth_of_its_distance_from_the_conduction_band_meV_per_GPa": {"HSE06": 57, "DD-r²SCAN": 57, "r²SCAN": 54}}, {"transition": "(+1/-1)", "notes": ["These charges' lowest forms are different centres, on unlike sites, along unlike axes or with their parts exchanged. So this level and its shifts hold only if the defect can move from one to the other."], "above_the_valence_band_eV": {"HSE06": 2.16, "DD-r²SCAN": 2.75, "r²SCAN": 1.3}, "growth_of_its_distance_from_the_valence_band_meV_per_GPa": {"HSE06": 6, "DD-r²SCAN": 7, "r²SCAN": 6}, "growth_of_its_distance_from_the_conduction_band_meV_per_GPa": {"HSE06": 23, "DD-r²SCAN": 22, "r²SCAN": 21}}], "agreement_of_the_methods": "Each of the defect's volumes and slopes has 3 methods. Of the 35 that aren't close to zero, they agree on every sign, and their range is a median 9% of the largest size. They agree on the order of the charges' volumes.", "series_in_HSE06": {"hydrostatic_pressure": {"volume_change_%": [-1.5, 0.0, 1.5], "pressure_GPa": [2.31, 0.0, -2.16], "band_gap_eV": [5.75, 5.685, 5.621], "charge_+2": {"change_in_formation_energy_meV": [122, 0, -129], "the_same_at_the_conduction_band_meV": [252, 0, -257], "mean_distance_from_Ca_to_its_5_nearest_O_Å": [2.256, 2.269, 2.281], "mean_distance_from_N_to_its_1_nearest_O_Å": [1.247, 1.247, 1.247]}, "charge_+1": {"change_in_formation_energy_meV": [60, 0, -66], "the_same_at_the_conduction_band_meV": [124, 0, -130], "mean_distance_from_Ca_to_its_5_nearest_O_Å": [2.279, 2.292, 2.306], "mean_distance_from_N_to_its_1_nearest_O_Å": [1.374, 1.375, 1.376]}, "charge_-1": {"change_in_formation_energy_meV": [90, 0, -92], "mean_distance_from_Ca_to_its_5_nearest_O_Å": [2.332, 2.348, 2.365], "mean_distance_from_N_to_its_3_nearest_Y_Å": [2.287, 2.299, 2.31]}, "(+2/+1)_above_the_valence_band_eV": [1.991, 2.054, 2.117], "(+1/-1)_between_different_centres_above_the_valence_band_eV": [2.172, 2.157, 2.144]}, "biaxial_strain_on_(0 0 1)_unless_another_is_named": {"strain_%": [-2.0, -1.0, 0.0, 1.0, 2.0], "stress_GPa": [-4.82, -2.34, 0.0, 2.22, 4.31], "volume_change_per_unit_strain": 1.02, "band_gap_eV": [5.732, 5.714, 5.685, 5.617, 5.537], "rise_of_the_valence_top_beyond_its_mean_slope_meV": [33, 13, 0, 23, 56], "charge_+2": {"plane": ["(1 0 0)", "(1 0 0)", null, "(0 0 1)", "(0 0 1)"], "change_in_formation_energy_meV": [52, 31, 0, -90, -174], "the_same_at_the_conduction_band_meV": [146, 89, 0, -226, -471], "mean_distance_from_Ca_to_its_5_nearest_O_Å": [2.255, 2.262, 2.269, 2.277, 2.287], "mean_distance_from_N_to_its_1_nearest_O_Å": [1.246, 1.247, 1.247, 1.247, 1.247]}, "charge_+1": {"plane": ["(1 0 0)", "(1 0 0)", null, "(0 1 0)", "(0 1 0)"], "change_in_formation_energy_meV": [-157, -66, 0, -88, -179], "the_same_at_the_conduction_band_meV": [-111, -37, 0, -156, -328], "mean_distance_from_Ca_to_its_5_nearest_O_Å": [2.276, 2.284, 2.292, 2.303, 2.314], "mean_distance_from_N_to_its_1_nearest_O_Å": [1.368, 1.372, 1.375, 1.376, 1.376]}, "charge_-1": {"plane": ["(0 1 0)", "(0 1 0)", null, "(0 0 1)", "(0 0 1)"], "change_in_formation_energy_meV": [33, 26, 0, -98, -213], "mean_distance_from_Ca_to_its_5_nearest_O_Å": [2.325, 2.336, 2.348, 2.359, 2.371], "mean_distance_from_N_to_its_3_nearest_Y_Å": [2.287, 2.293, 2.299, 2.309, 2.32]}, "(+2/+1)_above_the_valence_band_eV": [1.844, 1.957, 2.054, 2.055, 2.049], "(+1/-1)_between_different_centres_above_the_valence_band_eV": [2.252, 2.203, 2.157, 2.152, 2.14]}, "uniaxial_stress_along_[1 1 0]_unless_another_is_named": {"strain_%": [-1.0, 0.0, 1.0], "stress_GPa": [-1.86, 0.0, 1.8], "volume_change_per_unit_strain": 0.41, "band_gap_eV": [5.696, 5.685, 5.658], "rise_of_the_valence_top_beyond_its_mean_slope_meV": [5, 0, 8], "charge_+2": {"direction": ["[0 1 -1]", null, "[1 -1 0]"], "change_in_formation_energy_meV": [-23, 0, -40], "the_same_at_the_conduction_band_meV": [-1, 0, -95], "mean_distance_from_Ca_to_its_5_nearest_O_Å": [2.267, 2.269, 2.27], "mean_distance_from_N_to_its_1_nearest_O_Å": [1.247, 1.247, 1.247]}, "charge_+1": {"direction": ["[0 1 -1]", null, "[1 -1 0]"], "change_in_formation_energy_meV": [-67, 0, -47], "the_same_at_the_conduction_band_meV": [-56, 0, -74], "mean_distance_from_Ca_to_its_5_nearest_O_Å": [2.29, 2.292, 2.294], "mean_distance_from_N_to_its_1_nearest_O_Å": [1.376, 1.375, 1.374]}, "charge_-1": {"direction": ["[1 -1 0]", null, "[1 1 0]"], "change_in_formation_energy_meV": [6, 0, -54], "mean_distance_from_Ca_to_its_5_nearest_O_Å": [2.345, 2.348, 2.354], "mean_distance_from_N_to_its_3_nearest_Y_Å": [2.299, 2.299, 2.308]}, "(+2/+1)_above_the_valence_band_eV": [2.01, 2.054, 2.047], "(+1/-1)_between_different_centres_above_the_valence_band_eV": [2.193, 2.157, 2.153]}}, "run_times": ["HSE06 relaxation and search for lower states of the perfect supercell, in the DFT code (160 atoms): 39 s on one H200.", "HSE06 relaxation and search for lower states, in the DFT code, 3 runs (160 atoms): 49 to 71 s each on one H100.", "HSE06 relaxations and searches for lower states under strain of the perfect supercell, in the DFT code, 5 runs (160 atoms): 63 to 134 s each on one H200.", "HSE06 relaxations and searches for lower states under strain of the perfect supercell, in the DFT code, 2 runs (160 atoms): 76 to 123 s each on one H100.", "HSE06 relaxations and searches for lower states under strain, in the DFT code, 3 runs (160 atoms): 243 to 481 s each on one H100.", "DD-r²SCAN relaxation and search for lower states of the perfect supercell, in the DFT code (160 atoms): 51 s on one H200.", "DD-r²SCAN relaxation and search for lower states, in the DFT code, 3 runs (160 atoms): 67 to 106 s each on one H100.", "r²SCAN relaxation and search for lower states of the perfect supercell, in the DFT code (160 atoms): 117 s on 16 vCPUs (AMD EPYC).", "r²SCAN relaxation and search for lower states, in the DFT code, 3 runs (160 atoms): 346 to 594 s each on 16 vCPUs (AMD EPYC 9755, Intel Xeon 6975P-C, Intel Xeon Platinum 8488C)."]}